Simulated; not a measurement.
{"material": "P-3m1 HfS₂(0001) on Fm-3m LiI(111)", "family": "junctions of semiconductors and insulators", "design": {"substrate": "LiI", "film": "HfS2", "fit": 1}, "method": "One abrupt interface between two stoichiometric slabs in vacuum, at 0 K, with the film strained to the substrate. Indices are on the axes of each space group's standard setting. Each crystal was relaxed beforehand in r²SCAN+rVV10 in VASP. The learned potential PET-MAD ranked its faces and endings, and with D3 chose the arrangement, and but for magnetic metals and some other magnets set the film's thinning and inner displacements and each slab's far face, which DFT holds as they are. r²SCAN+rVV10 in our DFT code (PAW, 480 eV, dipole correction) relaxed up to 6 Å on each side of the interface, and the same atoms of each slab alone, for up to three pairs of endings. The values are those of the pair with the highest work of separation less the cost of its two cuts, which is the potential's less what the bare slabs gain in DFT. Band edges are those of the unstrained bulk crystals in HSE06, plus any spin–orbit shift from r²SCAN in VASP, lined up by the atoms' potentials in each slab's middle, and followed to the interface along any field there.", "check_against_measurements": {"summary": "The valence offsets were compared with published measurements on 103 pairs, whatever face was measured, and the conduction offsets on 40, many of them derived from measured gaps. They were 0.91 and 0.93 eV off (root mean square). Half of the valence offsets were within 0.38 eV, but 19 missed by over 1 eV, and the worst by 3.9 eV. Sorted afterwards, those with a face that is said to be made neutral by a partly filled plane, or with a warning of a field, did no better than predicting no change, and those with a gap of over 6 eV were about 1.2 eV off. The work and the dipole are unchecked. About a fifth of the library was added after this comparison: most of its magnets, ordered alloys and semimetals, every crystal of over 24 atoms, and those with Pr, Nd or a noble gas.", "properties": {"valence offset": {"bar": "missed, with a mean error in a change of 0.92 eV, against a bar of 0.35 and 1.76 for predicting no change", "least_change_taken_as_resolved": "0.95 eV"}, "conduction offset": {"bar": "missed, with a mean error in a change of 0.70 eV, against a bar of 0.35 and 1.42 for predicting no change", "least_change_taken_as_resolved": "0.95 eV"}}}, "known_limit": "Our DFT code often warns that a k-mesh, which is shifted off Γ, lacks the crystal's symmetry. For 107 bulk crystals with that warning, the HSE06 gaps were within 0.1 eV of VASP's. Its effect on the slabs is untested.", "warnings": ["Nothing tests how far the two crystals would react in time, or whether this interface could be grown. Other faces, endings or oxygen contents can give very different values."], "caution": "Some of these results are doubtful; see the notes after them.", "substrate": {"formula": "LiI", "space_group": "Fm-3m", "lattice_lengths_A": [5.97, 5.97, 5.97], "face": "(111)", "cells_in_the_ending": 2, "outer_planes_before_relaxing": "Li, I₂ at 1.7 Å", "on_the_relaxed_bare_face": "each element's outermost atom lies at a depth of 0.0 Å for Li and 0.7 Å for I", "hse06_gap_eV": 4.96, "r2scan_rvv10_gap_without_spin_orbit_coupling_eV": 4.96, "spin_orbit_coupling_included": true, "bare_ionisation_energy_eV": 5.57, "bare_electron_affinity_eV": 0.61}, "film": {"formula": "HfS2", "space_group": "P-3m1", "lattice_lengths_A": [3.63, 3.63, 5.885], "face": "(0001)", "cells_in_the_ending": 1, "outer_planes_before_relaxing": "S, Hf at 1.4 Å, S at 2.9 Å", "on_the_relaxed_bare_face": "each element's outermost atom lies at a depth of 0.0 Å for S and 1.4 Å for Hf", "note": "The lattice lengths are the unstrained crystal's, and the bare levels the strained film's.", "hse06_gap_eV": 1.85, "r2scan_rvv10_gap_without_spin_orbit_coupling_eV": 1.33, "spin_orbit_coupling_included": true, "bare_ionisation_energy_eV": 6.86, "bare_electron_affinity_eV": 5.01}, "fit": "8 cells of HfS₂(0001) on 6 of LiI(111), with [11-20] along [11-2], in 92.6 Å² and 168 atoms; the film is strained by +0.7% and +0.7% in the plane and −0.3% along its normal", "values": {"valence_offset_eV": -1.36, "conduction_offset_eV": -4.48, "work_of_separation_J_per_m2": 0.26, "shortest_distance_across_A": 2.72, "interface_dipole_eV": -0.08, "alignment": "staggered (type II), with the lower conduction edge in HfS₂ and the higher valence edge in LiI"}, "standard_errors": {}, "definitions": {"valence_offset_eV": "The film's valence edge less the substrate's.", "conduction_offset_eV": "The film's conduction edge less the substrate's.", "work_of_separation_J_per_m2": "The energy to part the interface into two relaxed slabs, with the film still strained.", "shortest_distance_across_A": "The shortest distance between an atom of the substrate and one of the film.", "interface_dipole_eV": "How far joining raises the film's levels against the substrate's, from where a common vacuum level puts them."}, "search": ["the learned potential PET-MAD, with D3's dispersion, relaxed 32 placings of 2 pairs of endings, and has a work of separation of 0.37 J/m² for this one", "LiI(111) is made neutral by a partly filled outer plane, and ends, before relaxing and in 2 cells of its face, in Li, I₂ at 1.7 Å", "HfS₂ ends, before relaxing and in one cell of its face, in S, Hf at 1.4 Å, S at 2.9 Å"], "other_endings": ["in the same DFT with LiI ending in I, Li₂ at 1.7 Å, which ranks 0.16 J/m² behind: valence offset +0.48 eV, conduction offset −2.63 eV, dipole +0.16 eV and work of separation 0.13 J/m², with a bare ionisation energy of 7.18 eV for LiI and S–I nearest across (its joined cell's furthest atom, of Li, moved 0.97 Å)"], "bonding": "shortest distance across 2.72 Å (S–Li, the film's atom first); contacts within 1.17 times their covalent radii and 0.7 Å of both atoms' shortest: S–Li 1.1 per nm² at 2.72 Å", "structure": {"cell_A": [[-6.332, -3.656, 0.0], [6.332, -10.968, 0.0], [0.0, 0.0, 56.0]], "symbols": "Li I I Li Li I I Li Li I I Li Li I I Li Li I I Li Li I I Li Li I I Li Li I I Li Li I I Li Li I I Li Li I I Li Li I I Li Li I I Li Li I I Li Li I I Li Li I I Li Li I I Li Li I I Li S Hf S S Hf S S Hf S S Hf S S Hf S S Hf S S Hf S S Hf S S Hf S S Hf S S Hf S S Hf S S Hf S S Hf S S Hf S S Hf S S Hf S S Hf S S Hf S S Hf S S Hf S S Hf S S Hf S S Hf S S Hf S S Hf S S Hf S S Hf S S Hf S S Hf S S Hf S S Hf S", "substrate_atoms": 72, "positions_from_the_learned_potential_A": [[4.16, -7.34, 7.12], [-0.08, -4.92, 7.89], [-2.03, -8.49, 7.82], [0.07, -9.7, 9.68], [2.0, -6.15, 9.48], [4.22, -7.31, 11.27], [-0.0, -7.31, 11.33], [2.11, -8.53, 13.0], [-2.11, -8.53, 13.0], [-0.0, -9.75, 14.72], [2.11, -6.09, 14.72], [-2.11, -10.97, 16.44], [0.0, -7.31, 16.44], [2.11, -8.53, 18.17], [-2.11, -8.53, 18.17], [0.0, -9.75, 19.89], [2.11, -6.09, 19.89], [4.22, -7.31, 21.54], [-0.01, -7.32, 21.55], [2.2, -8.48, 23.44], [-2.17, -8.55, 23.3], [0.0, -9.75, 24.98], [2.14, -6.09, 24.97], [0.02, -7.25, 26.11], [2.05, -3.69, 7.12], [4.14, -12.23, 7.89], [-4.14, -4.83, 7.82], [-2.04, -6.05, 9.68], [-0.11, -2.49, 9.48], [2.11, -3.66, 11.27], [-2.11, -3.66, 11.33], [0.0, -4.87, 13.0], [-4.22, -4.87, 13.0], [-2.11, -6.09, 14.72], [-0.0, -2.44, 14.72], [2.11, -3.66, 16.44], [-2.11, -3.66, 16.44], [0.0, -4.87, 18.17], [-4.22, -4.87, 18.17], [-2.11, -6.09, 19.89], [-0.0, -2.44, 19.89], [2.11, -3.67, 21.52], [-2.12, -3.66, 21.53], [0.1, -4.82, 23.44], [-4.26, -4.89, 23.25], [-2.15, -6.08, 24.95], [0.08, -2.41, 24.91], [-2.0, -3.59, 26.08], [6.27, -11.0, 7.12], [2.03, -8.57, 7.89], [0.08, -12.14, 7.82], [2.18, -13.36, 9.68], [4.11, -9.81, 9.48], [-0.0, -0.0, 11.27], [2.11, -10.97, 11.33], [-2.11, -1.22, 13.0], [-0.0, -12.19, 13.0], [2.11, -13.41, 14.72], [4.22, -9.75, 14.72], [-0.0, -14.62, 16.44], [2.11, -10.97, 16.44], [-2.11, -1.22, 18.17], [-0.0, -12.19, 18.17], [-4.22, -2.44, 19.89], [4.22, -9.75, 19.89], [6.33, -10.96, 21.52], [2.1, -10.98, 21.56], [-2.01, -1.16, 23.44], [-0.06, -12.21, 23.29], [-4.23, -2.48, 24.96], [4.25, -9.73, 24.96], [2.17, -10.99, 26.09], [1.16, -10.25, 48.88], [3.27, -10.26, 47.46], [2.21, -8.43, 46.04], [1.16, -10.25, 43.03], [3.27, -10.25, 41.61], [2.21, -8.43, 40.18], [1.16, -10.25, 37.16], [3.27, -10.25, 35.74], [2.21, -8.43, 34.31], [1.16, -10.27, 31.35], [3.28, -10.24, 29.93], [2.2, -8.43, 28.48], [1.16, -6.6, 48.88], [3.27, -6.6, 47.46], [2.21, -4.77, 46.04], [1.16, -6.6, 43.03], [3.27, -6.6, 41.61], [2.21, -4.77, 40.18], [1.16, -6.6, 37.16], [3.27, -6.6, 35.74], [2.21, -4.77, 34.31], [1.16, -6.59, 31.34], [3.26, -6.59, 29.9], [2.21, -4.77, 28.47], [4.32, -8.43, 48.88], [0.1, -12.09, 47.46], [-0.96, -10.26, 46.04], [4.32, -8.42, 43.03], [0.1, -12.08, 41.61], [-0.95, -10.25, 40.18], [4.32, -8.42, 37.16], [0.1, -12.08, 35.74], [-0.95, -10.25, 34.31], [4.31, -8.42, 31.34], [0.08, -12.08, 29.91], [-0.96, -10.25, 28.5], [-2.01, -8.43, 48.88], [0.1, -8.43, 47.46], [-0.96, -6.6, 46.04], [-2.01, -8.42, 43.03], [0.1, -8.42, 41.61], [-0.95, -6.6, 40.18], [-2.01, -8.42, 37.16], [0.1, -8.42, 35.74], [-0.95, -6.6, 34.31], [-2.02, -8.41, 31.32], [0.11, -8.45, 29.95], [-0.93, -6.62, 28.48], [-2.01, -4.77, 48.88], [0.1, -4.78, 47.46], [-0.96, -2.94, 46.04], [-2.01, -4.77, 43.03], [0.1, -4.77, 41.61], [-0.95, -2.94, 40.18], [-2.01, -4.77, 37.16], [0.1, -4.77, 35.74], [-0.95, -2.94, 34.31], [-2.01, -4.78, 31.31], [0.12, -4.78, 29.91], [-0.98, -2.96, 28.46], [4.32, -12.08, 48.88], [0.1, -1.12, 47.46], [5.37, -10.26, 46.04], [4.32, -12.08, 43.03], [0.1, -1.11, 41.61], [5.38, -10.25, 40.18], [4.32, -12.08, 37.16], [0.1, -1.11, 35.74], [5.38, -10.25, 34.31], [4.33, -12.09, 31.3], [0.1, -1.09, 29.86], [5.37, -10.24, 28.47], [1.16, -2.94, 48.88], [-3.07, -6.6, 47.46], [-4.12, -4.77, 46.04], [1.16, -2.94, 43.03], [-3.06, -6.6, 41.61], [-4.12, -4.77, 40.18], [1.16, -2.94, 37.16], [-3.06, -6.6, 35.74], [-4.12, -4.77, 34.31], [1.15, -2.92, 31.3], [-3.08, -6.6, 29.89], [-4.12, -4.76, 28.44], [1.16, -13.91, 48.88], [-3.07, -2.95, 47.46], [2.21, -12.08, 46.04], [1.16, -13.91, 43.03], [-3.06, -2.94, 41.61], [2.21, -12.08, 40.18], [1.16, -13.91, 37.16], [-3.06, -2.94, 35.74], [2.21, -12.08, 34.31], [1.15, -13.92, 31.31], [-3.07, -2.96, 29.91], [2.2, -12.06, 28.48]], "relaxed_positions_A": [[4.16, -7.34, 7.12], [-0.08, -4.92, 7.89], [-2.03, -8.49, 7.82], [0.07, -9.7, 9.68], [2.0, -6.15, 9.48], [4.22, -7.31, 11.27], [-0.0, -7.31, 11.33], [2.11, -8.53, 13.0], [-2.11, -8.53, 13.0], [0.0, -9.75, 14.72], [2.11, -6.09, 14.72], [-2.11, -10.97, 16.44], [0.0, -7.31, 16.44], [2.11, -8.53, 18.17], [-2.11, -8.53, 18.17], [0.0, -9.75, 19.89], [2.11, -6.09, 19.89], [4.22, -7.31, 21.59], [-0.0, -7.32, 21.63], [2.19, -8.48, 23.42], [-2.17, -8.55, 23.23], [-0.01, -9.76, 25.07], [2.16, -6.07, 25.05], [0.01, -7.24, 26.03], [2.05, -3.69, 7.12], [4.14, -12.23, 7.89], [-4.14, -4.83, 7.82], [-2.04, -6.05, 9.68], [-0.11, -2.49, 9.48], [2.11, -3.66, 11.27], [-2.11, -3.66, 11.33], [0.0, -4.87, 13.0], [-4.22, -4.87, 13.0], [-2.11, -6.09, 14.72], [0.0, -2.44, 14.72], [2.11, -3.66, 16.44], [-2.11, -3.66, 16.44], [0.0, -4.87, 18.17], [-4.22, -4.87, 18.17], [-2.11, -6.09, 19.89], [0.0, -2.44, 19.89], [2.12, -3.66, 21.57], [-2.11, -3.65, 21.6], [0.09, -4.83, 23.41], [-4.26, -4.89, 23.19], [-2.18, -6.08, 25.03], [0.09, -2.39, 24.98], [-2.0, -3.59, 26.0], [6.27, -11.0, 7.12], [2.03, -8.57, 7.89], [0.08, -12.14, 7.82], [2.18, -13.36, 9.68], [4.11, -9.81, 9.48], [-0.0, -0.0, 11.27], [2.11, -10.97, 11.33], [-2.11, -1.22, 13.0], [0.0, -12.19, 13.0], [2.11, -13.41, 14.72], [4.22, -9.75, 14.72], [0.0, -14.62, 16.44], [2.11, -10.97, 16.44], [-2.11, -1.22, 18.17], [0.0, -12.19, 18.17], [-4.22, -2.44, 19.89], [4.22, -9.75, 19.89], [6.33, -10.96, 21.57], [2.11, -10.97, 21.63], [-2.02, -1.17, 23.41], [-0.05, -12.22, 23.23], [-4.26, -2.5, 25.04], [4.27, -9.71, 25.04], [2.18, -10.99, 26.02], [1.15, -10.25, 48.94], [3.26, -10.26, 47.52], [2.2, -8.43, 46.1], [1.15, -10.25, 43.09], [3.26, -10.25, 41.66], [2.21, -8.43, 40.24], [1.15, -10.25, 37.22], [3.26, -10.25, 35.8], [2.21, -8.43, 34.37], [1.16, -10.27, 31.39], [3.27, -10.24, 29.97], [2.19, -8.43, 28.52], [1.15, -6.6, 48.94], [3.26, -6.6, 47.52], [2.2, -4.77, 46.1], [1.15, -6.6, 43.09], [3.26, -6.6, 41.66], [2.21, -4.77, 40.24], [1.15, -6.6, 37.22], [3.26, -6.6, 35.8], [2.21, -4.77, 34.37], [1.15, -6.6, 31.38], [3.26, -6.59, 29.93], [2.2, -4.78, 28.5], [4.32, -8.43, 48.94], [0.09, -12.09, 47.52], [-0.96, -10.26, 46.1], [4.32, -8.42, 43.09], [0.1, -12.08, 41.66], [-0.96, -10.25, 40.24], [4.32, -8.42, 37.22], [0.1, -12.08, 35.8], [-0.96, -10.25, 34.37], [4.31, -8.42, 31.38], [0.07, -12.08, 29.94], [-0.96, -10.25, 28.54], [-2.02, -8.43, 48.94], [0.09, -8.43, 47.52], [-0.96, -6.6, 46.1], [-2.01, -8.42, 43.09], [0.1, -8.42, 41.66], [-0.96, -6.6, 40.24], [-2.01, -8.42, 37.22], [0.1, -8.42, 35.8], [-0.96, -6.6, 34.37], [-2.03, -8.41, 31.37], [0.1, -8.45, 29.99], [-0.93, -6.62, 28.51], [-2.02, -4.77, 48.94], [0.09, -4.78, 47.52], [-0.96, -2.94, 46.1], [-2.01, -4.77, 43.09], [0.1, -4.77, 41.66], [-0.96, -2.94, 40.24], [-2.01, -4.77, 37.22], [0.1, -4.77, 35.8], [-0.96, -2.94, 34.37], [-2.02, -4.79, 31.35], [0.11, -4.78, 29.94], [-0.98, -2.96, 28.49], [4.32, -12.08, 48.94], [0.09, -1.12, 47.52], [5.37, -10.26, 46.1], [4.32, -12.08, 43.09], [0.1, -1.11, 41.66], [5.37, -10.25, 40.24], [4.32, -12.08, 37.22], [0.1, -1.11, 35.8], [5.37, -10.25, 34.37], [4.33, -12.1, 31.35], [0.09, -1.1, 29.89], [5.36, -10.24, 28.51], [1.15, -2.94, 48.94], [-3.07, -6.6, 47.52], [-4.13, -4.77, 46.1], [1.15, -2.94, 43.09], [-3.07, -6.6, 41.66], [-4.13, -4.77, 40.24], [1.15, -2.94, 37.22], [-3.07, -6.6, 35.8], [-4.13, -4.77, 34.37], [1.14, -2.93, 31.34], [-3.09, -6.61, 29.91], [-4.12, -4.76, 28.48], [1.15, -13.91, 48.94], [-3.07, -2.95, 47.52], [2.2, -12.08, 46.1], [1.15, -13.91, 43.09], [-3.07, -2.94, 41.66], [2.21, -12.08, 40.24], [1.15, -13.91, 37.22], [-3.07, -2.94, 35.8], [2.21, -12.08, 34.37], [1.15, -13.92, 31.35], [-3.08, -2.96, 29.95], [2.2, -12.06, 28.52]], "largest_force_eV_per_A": 0.008}, "notes_on_the_results": {"warnings": ["LiI's bare levels, and so the dipole, are those of its partly filled plane, and may be far from a real surface's. So may the line-up, where the crystals hardly bond."]}, "run_times": ["structure search with the learned potential PET-MAD and D3 (168 atoms): 143 s on 16 vCPUs (Intel Xeon).", "r²SCAN+rVV10 potentials and edges of a bulk crystal in our DFT code, 2 runs (2 to 3 atoms): 4 to 5 s each on 16 vCPUs (AMD EPYC).", "HSE06 band edges of a bulk crystal in our DFT code, 2 runs (2 to 3 atoms): 6 to 8 s each on 16 vCPUs (AMD EPYC).", "r²SCAN+rVV10 relaxation of a slab in our DFT code, 5 runs (72 to 168 atoms): 38 to 792 s each on 16 vCPUs (AMD EPYC, Intel Xeon).", "r²SCAN+rVV10 single point of a slab in our DFT code, 5 runs (72 to 168 atoms): 41 to 322 s each on 16 vCPUs (AMD EPYC)."]}